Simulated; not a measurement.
{"formula": "CaSc4", "space_group": "I4/mmm", "property": "altermagnetism and spin splitting", "method": {"name": "r²SCAN", "program": "dft", "known_error": "Its classing of a given order agreed with a second analysis for all 137 antiferromagnets in our tests, so it is as sure as the calculated order and structure."}, "notes": ["The remaining notes are on the crystal's structure and ground state.", "r²SCAN can give a metal moments that are too large, or that the real one lacks, and can choose the wrong order."], "caution": "The crystal's structure or ground state is in some doubt; see the notes after the results.", "values": {"is_altermagnet": false, "largest_spin_moment_within_a_sphere_μB": 0.62}, "structure": {"cell": {"a": 3.46, "c": 23.353}, "sites": [["Sc", "4e", 0, 0, 0.2058], ["Sc", "4e", 0, 0, 0.3813], ["Ca", "2a", 0, 0, 0]], "relaxed_in": "r²SCAN", "starting_structure": "a guess, made by putting other elements into a known structure and scaling its cell"}, "ground_state": {"method": "r²SCAN", "program": "dft", "energy_above_hull_meV_per_atom": 113, "magnetic_order": "antiferromagnetic"}, "notes_on_the_results": {"notes": ["In the calculated order, spins are parallel out to 4.89 Å, and opposed in all of the Sc2–Sc2 pairs at 5.54 Å and in all at 6.54 Å. An element's sites are numbered as they come in the structure. The real crystal's pattern can be another.", "It isn't an altermagnet, since a translation takes one spin's atoms to the other's, which makes the two spins' bands the same at every k-point. None of the orders that were searched is one.", "The remaining notes are on the crystal's structure and ground state.", "The crystal's relaxation moved far from the starting structure."]}}